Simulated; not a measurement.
{"material": "P4/mbm Nb₃B₂(100) on P2₁2₁2₁ KAs(001)", "family": "metals on semiconductors and insulators", "design": {"substrate": "KAs", "film": "Nb3B2", "fit": 1}, "method": "One abrupt interface between two stoichiometric slabs in vacuum, at 0 K, with the film strained to the substrate. Indices are on the axes of each space group's standard setting. Each crystal was relaxed beforehand in r²SCAN+rVV10 in VASP. The learned potential PET-MAD ranked its faces and endings, and with D3 chose the arrangement, and but for magnetic metals and some other magnets set the film's thinning and inner displacements and each slab's far face, which DFT holds as they are. r²SCAN+rVV10 in our DFT code (PAW, 480 eV, dipole correction) relaxed up to 6 Å on each side of the interface, and the same atoms of each slab alone, for up to three pairs of endings. The values are those of the pair with the highest work of separation less the cost of its two cuts, which is the potential's less what the bare slabs gain in DFT. Band edges are those of the unstrained bulk crystals in HSE06, plus any spin–orbit shift from r²SCAN in VASP, lined up by the atoms' potentials in each slab's middle, and followed to the interface along any field there.", "check_against_measurements": {"summary": "The barriers were compared with published measurements on 249 pairs, whatever face was measured and with a pair's two barriers related by its measured gap, and were 0.45 eV off for electrons and 0.53 for holes (root mean square), with the largest misses on wide gaps. Their differences between two substrates under one metal beat predicting none, though for electrons only narrowly without the gaps of over 5 eV, but those between two metals on one substrate didn't: they were 0.44 eV off against 0.38, though 70% of those measured at 0.2 eV or more had the right sign. The works were compared with those of 62 pairs, mostly from liquid drops on ceramics or glass and then raised by 28% (the median by which the solid metals' calculated surface energies exceed their liquids' measured surface tensions), and were 0.76 J/m² too high on average, most of all on nitrides, SiC and diamond, and their differences were worse than predicting none (1.04 against 0.54 J/m²). The dipole is unchecked. Where two metals' barriers were calculated to differ by 0.65 eV or more, the measured difference was typically a third of that, so a ranking of metals is the calculation's, and may not hold in real contacts. The 25 electron barriers that were calculated at 0.6 eV or less, with 1.5 eV or more for holes, were 0.5 eV too low on average. About a fifth of the library was added after this comparison: most of its magnets, ordered alloys and semimetals, every crystal of over 24 atoms, and those with Pr, Nd or a noble gas. Eleven electron barriers with those metals, seven of them Cr's, were then 0.77 eV off, or 0.43 without Cr on BN, which was 2.2 eV too low. Three more were stopped unfinished.", "properties": {"electron barrier": {"bar": "missed, with an error in a change of substrate of 0.63 eV, against a bar of 0.40 and 1.31 for predicting no change", "least_change_taken_as_resolved": "0.65 eV"}, "hole barrier": {"bar": "missed, with an error in a change of substrate of 0.80 eV, against a bar of 0.40 and 1.71 for predicting no change", "least_change_taken_as_resolved": "0.8 eV"}}, "failed": {"a barrier's change between two metals on one substrate": "an error of 0.44 eV, against a bar of 0.40 and 0.38 for predicting no change", "work of separation": "an error in a change of 1.04 J/m², against a bar of 0.45 and 0.54 for predicting no change"}}, "known_limit": "Against measurements of liquid metals on crystals with a gap, this method's works of separation did worse than predicting no change. They are those of ideal, clean faces, and can be many times the measured ones, above all on diamond, SiC and nitrides.", "warnings": ["Nothing tests how far the two crystals would react in time, or whether this interface could be grown. Other faces, endings or oxygen contents can give very different values."], "caution": "Some of these results are doubtful; see the notes after them.", "substrate": {"formula": "KAs", "space_group": "P2_12_12_1", "lattice_lengths_A": [6.401, 6.633, 11.551], "face": "(001)", "cells_in_the_ending": 1, "outer_planes_before_relaxing": "K, As at 1.2 Å, K at 1.5 Å, As at 2.1 Å", "on_the_relaxed_bare_face": "each element's outermost atom lies at a depth of 0.0 Å for K and 1.0 Å for As", "hse06_gap_eV": 1.35, "r2scan_rvv10_gap_without_spin_orbit_coupling_eV": 1.0, "spin_orbit_coupling_included": true, "bare_ionisation_energy_eV": 2.16, "bare_electron_affinity_eV": 0.82}, "film": {"formula": "Nb3B2", "space_group": "P4/mbm", "lattice_lengths_A": [6.195, 6.195, 3.289], "face": "(100)", "cells_in_the_ending": 1, "outer_planes_before_relaxing": "Nb, B at 0.5 Å, Nb at 1.1 Å, B at 1.8 Å", "on_the_relaxed_bare_face": "each element's outermost atom lies at a depth of 0.0 Å for Nb and 0.5 Å for B", "note": "The lattice lengths are the unstrained crystal's, and the bare levels the strained film's.", "bare_work_function_eV": 3.99}, "fit": "2 cells of Nb₃B₂(100) on 1 of KAs(001), with [010] along [100], in 42.5 Å² and 72 atoms; the film is strained by +3.3% and +0.8% in the plane and −0.6% along its normal", "values": {"electron_barrier_eV": 0.94, "hole_barrier_eV": 0.4, "work_of_separation_J_per_m2": 2.08, "shortest_distance_across_A": 2.18, "interface_dipole_eV": 2.23}, "standard_errors": {}, "definitions": {"electron_barrier_eV": "The substrate's conduction edge less the Fermi level.", "hole_barrier_eV": "The Fermi level less the substrate's valence edge.", "work_of_separation_J_per_m2": "The energy to part the interface into two relaxed slabs, with the film still strained.", "shortest_distance_across_A": "The shortest distance between an atom of the substrate and one of the film.", "interface_dipole_eV": "How far joining raises the film's levels against the substrate's, from where a common vacuum level puts them."}, "search": ["the learned potential PET-MAD, with D3's dispersion, relaxed 48 placings of 3 pairs of endings, and has a work of separation of 2.18 J/m² for this one", "KAs ends, before relaxing and in one cell of its face, in K, As at 1.2 Å, K at 1.5 Å, As at 2.1 Å", "Nb₃B₂ ends, before relaxing and in one cell of its face, in Nb, B at 0.5 Å, Nb at 1.1 Å, B at 1.8 Å"], "other_endings": ["in the same DFT with Nb₃B₂ ending in Nb, B at 0.7 Å, Nb at 1.1 Å, Nb at 2.0 Å, which ranks 0.24 J/m² behind: electron barrier 1.23 eV, hole barrier 0.12 eV, dipole +1.44 eV and work of separation 2.15 J/m², with a bare work function of 3.48 eV for Nb₃B₂ and Nb–As nearest across (its joined cell's furthest atom, of As, moved 2.52 Å; less sure, for charge in r²SCAN's own bands, a rearranged joined cell and the start of a reaction or of mixing)", "in the same DFT with Nb₃B₂ ending in B, Nb at 0.5 Å, Nb at 1.3 Å, B at 1.8 Å, which ranks 1.37 J/m² behind: electron barrier 0.67 eV, hole barrier 0.67 eV, dipole +3.04 eV and work of separation 1.03 J/m², with a bare work function of 4.53 eV for Nb₃B₂ and B–As nearest across (its joined cell's furthest atom, of K, moved 1.27 Å; less sure, for a rearranged joined cell and the start of a reaction or of mixing)"], "bonding": "shortest distance across 2.18 Å (B–As, the film's atom first); contacts within 1.17 times their covalent radii and 0.7 Å of both atoms' shortest: B–As 2.4 per nm² at 2.18 Å, Nb–As 11.8 per nm² at 2.61–2.73 Å, B–K 2.4 per nm² at 3.31 Å, Nb–K 2.4 per nm² at 3.65 Å", "structure": {"cell_A": [[6.401, 0.0, 0.0], [0.0, 6.633, 0.0], [0.0, 0.0, 48.0]], "symbols": "K As K As As K As K K As K As As K As K K As K As As K As K K As K As As K As K Nb B Nb B Nb Nb B Nb B Nb Nb B Nb B Nb Nb B Nb B Nb Nb B Nb B Nb Nb B Nb B Nb Nb B Nb B Nb Nb B Nb B Nb", "substrate_atoms": 32, "positions_from_the_learned_potential_A": [[4.2, 2.47, 6.65], [1.05, 2.15, 7.73], [5.98, 5.92, 8.13], [2.66, 0.42, 8.57], [5.84, 2.9, 9.44], [2.61, 4.04, 9.96], [4.29, 1.17, 10.32], [1.11, 0.99, 11.48], [5.31, 4.33, 12.33], [2.11, 4.49, 13.49], [3.82, 0.72, 13.84], [0.59, 6.21, 14.43], [3.79, 3.74, 15.18], [0.62, 2.6, 15.77], [5.31, 5.46, 16.12], [2.11, 5.62, 17.28], [4.29, 2.3, 18.1], [1.09, 2.14, 19.27], [5.78, 5.91, 19.62], [2.61, 0.42, 20.2], [5.81, 2.9, 20.96], [2.58, 4.04, 21.54], [4.29, 1.17, 21.9], [1.09, 1.01, 23.06], [5.33, 4.58, 23.79], [2.09, 4.52, 24.81], [3.83, 1.28, 25.41], [0.81, 6.11, 26.1], [4.27, 2.2, 28.6], [1.1, 2.5, 27.52], [0.53, 5.57, 28.68], [3.75, 5.31, 27.53], [2.39, 0.61, 41.35], [3.91, 5.59, 40.88], [0.19, 5.58, 40.54], [2.61, 5.59, 39.69], [4.51, 0.61, 39.31], [1.3, 0.61, 38.46], [5.92, 5.59, 38.02], [3.38, 5.59, 37.35], [0.85, 5.59, 36.71], [5.45, 0.61, 36.26], [2.25, 0.61, 35.39], [4.06, 5.59, 34.94], [0.18, 5.59, 34.3], [2.74, 5.59, 33.63], [4.51, 0.6, 33.18], [1.33, 0.62, 32.38], [5.85, 5.58, 31.91], [3.38, 5.59, 31.16], [0.86, 5.59, 30.83], [5.64, 0.63, 30.22], [2.39, 3.93, 41.35], [3.91, 2.27, 40.88], [0.19, 2.27, 40.54], [2.61, 2.27, 39.69], [4.51, 3.93, 39.31], [1.3, 3.93, 38.46], [5.92, 2.27, 38.02], [3.38, 2.27, 37.35], [0.85, 2.27, 36.71], [5.45, 3.93, 36.26], [2.25, 3.93, 35.39], [4.05, 2.27, 34.94], [0.18, 2.27, 34.31], [2.73, 2.27, 33.62], [4.51, 3.93, 33.18], [1.32, 3.92, 32.38], [5.82, 2.27, 31.96], [3.28, 2.28, 31.06], [0.74, 2.27, 30.83], [5.62, 3.89, 30.24]], "relaxed_positions_A": [[4.2, 2.47, 6.65], [1.05, 2.15, 7.73], [5.98, 5.92, 8.13], [2.66, 0.42, 8.57], [5.84, 2.9, 9.44], [2.61, 4.04, 9.96], [4.29, 1.17, 10.32], [1.11, 0.99, 11.48], [5.31, 4.33, 12.33], [2.11, 4.49, 13.49], [3.82, 0.72, 13.84], [0.59, 6.21, 14.43], [3.79, 3.74, 15.18], [0.62, 2.6, 15.77], [5.31, 5.46, 16.12], [2.11, 5.62, 17.28], [4.29, 2.3, 18.1], [1.09, 2.14, 19.27], [5.78, 5.91, 19.62], [2.61, 0.42, 20.2], [5.81, 2.9, 20.96], [2.58, 4.04, 21.54], [4.29, 1.17, 21.9], [1.09, 1.01, 23.06], [5.31, 4.57, 23.76], [2.04, 4.46, 24.83], [3.82, 1.3, 25.37], [0.81, 6.11, 26.06], [4.24, 2.21, 28.6], [1.05, 2.46, 27.54], [0.38, 5.58, 28.63], [3.65, 5.34, 27.58], [2.44, 0.61, 41.37], [3.95, 5.58, 40.89], [0.24, 5.58, 40.56], [2.66, 5.58, 39.7], [4.55, 0.61, 39.32], [1.35, 0.61, 38.47], [5.97, 5.58, 38.04], [3.43, 5.58, 37.37], [0.9, 5.58, 36.72], [5.5, 0.61, 36.28], [2.3, 0.61, 35.4], [4.1, 5.59, 34.95], [0.22, 5.58, 34.3], [2.77, 5.58, 33.63], [4.53, 0.59, 33.19], [1.38, 0.61, 32.38], [5.89, 5.58, 31.92], [3.39, 5.58, 31.22], [0.88, 5.59, 30.75], [5.64, 0.65, 30.26], [2.44, 3.93, 41.37], [3.95, 2.27, 40.89], [0.24, 2.26, 40.56], [2.66, 2.27, 39.7], [4.55, 3.93, 39.32], [1.35, 3.93, 38.47], [5.97, 2.27, 38.04], [3.43, 2.27, 37.37], [0.9, 2.27, 36.72], [5.5, 3.92, 36.28], [2.3, 3.93, 35.4], [4.1, 2.27, 34.93], [0.22, 2.27, 34.33], [2.78, 2.27, 33.61], [4.53, 3.94, 33.2], [1.38, 3.93, 32.37], [5.84, 2.27, 32.01], [3.3, 2.28, 31.06], [0.74, 2.27, 30.82], [5.62, 3.88, 30.27]], "largest_force_eV_per_A": 0.021}, "notes_on_the_results": {"warnings": ["The joined cell has rearranged, moving an atom of As in KAs by 2.5 Å, and another search could end elsewhere.", "The crystals have begun to react or mix, and the values include that. These atoms have lost at least half of their shortest bonds to their own crystal, and are bonded to the other: 1 As of KAs (from As to Nb) and 1 As of KAs (from As to B)."]}, "run_times": ["structure search with the learned potential PET-MAD and D3 (72 atoms): 208 s on 16 vCPUs (Intel Xeon).", "r²SCAN+rVV10 potentials and edges of a bulk crystal in our DFT code (16 atoms): 16 s on 16 vCPUs (Intel Xeon).", "HSE06 band edges of a bulk crystal in our DFT code (16 atoms): 13 s on 16 vCPUs (AMD EPYC).", "r²SCAN+rVV10 relaxation of a slab in our DFT code, 7 runs (32 to 72 atoms): 71 to 465 s each on 16 vCPUs (Intel Xeon).", "r²SCAN+rVV10 single point of a slab in our DFT code, 7 runs (32 to 72 atoms): 36 to 351 s each on 16 vCPUs (AMD EPYC, Intel Xeon)."]}